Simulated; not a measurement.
{"property": "local vibrational modes of a defect", "host": "silicon", "formula": "Si", "defect": "an interstitial Li", "symbol": "Li_i", "charge": "+1", "space_group_of_the_host": "Fd-3m", "series": ["Local modes of an interstitial atom in silicon", "Local modes of Li_i in silicon, by charge", "Local modes of Li_i(+1) across hosts"], "method": "Every value is calculated by DFT, and not measured, in the plane-wave PAW program VASP 6.6.1, and is in the meta-GGA r²SCAN unless it's under another method's name. The cell has 216 sites, on the lattice of r²SCAN in our DFT code, with one mean-value k-point, a cutoff of 500 eV and the PAW files Li_sv_GW and Si. Its charge has a uniform background, and its forces no correction for that. Each run began with a rough one in PBEsol, from neutral atoms, whose mismatch in charge can set off a BRMIX warning there. The form and spin that it starts from were the lowest at this charge in HSE06, in a search of many sites, shapes and spins in our DFT code, on an earlier build, in which this charge is stable for some Fermi levels. That leaves out states whose carrier spreads into the host's bands. Such a search misses a lower form in about 4% of cases. r²SCAN relaxed that start, and moved the light atom (Li#1) by ±0.02 Å along three axes. The other force constants began as the perfect supercell's in r²SCAN, with guessed springs for new bonds. Those that a local mode needs were then calculated, by further moves along it, until at least 95% of it lay along calculated moves. That analysis is by our own code. To compare methods, r²SCAN, the screened hybrid HSE06 and the GGAs PBEsol and RPBE were each set to relax the defect in a cell of 64 sites with one k-point, and to move one light atom there along its stiffest axis. All keep that one lattice. Each method's own would change its values. There is no dispersion term, spin–orbit coupling, temperature or zero-point expansion of the lattice.", "lab_check": "For modes of heavier atoms, r²SCAN passed a check against 45 measured lines in semiconductors, with none in an oxide. It found no mode for one. Its harmonic values of the rest were 2.0% off on average and 9% at worst, and its changes between defects in one host were 8% off, with the right sign in 269 of the 270 that were over 3%. HSE06 was about 2% off, and PBEsol and RPBE 3 to 4% too low. Over both H and heavier atoms, 45 isotope shifts were 4.6% off. Most of the measured lines were read in abstracts, reviews and tables, and no mode in a gap of the host's bands was among them.", "known_error": "In four defects in silicon, a 2×2×2 k-mesh changed the local modes in this cell by at most 1.3%. But it changed the two of H beside Pt by 6% and 25%, and H beside Ag didn't converge on it, so a defect with a deep level and a soft bond can be much further off. Harder PAW files at 950 eV changed 115 defects' modes by 0.5% on average and 7% at most. Moving every atom changed three defects' by at most 0.2%. A mode near a band's edge can count as local in one cell and not in another, and one can be missed if it's weakly localised, above all in a gap, or if it lies mostly on a displaced neighbour. Under 1,000 cm⁻¹ HSE06's values, which come from its forces, are now and then rough. ", "definitions": "A local mode here lies outside the perfect crystal's phonon bands (over 1% above their top, or in a gap and 2.5% clear of them), and has at least 30% of its kinetic energy on the light atoms and their neighbours. The defect's other atoms may have modes of their own, which are given apart, and only where they were calculated and lie over 2% above the bands. The point group is that of the atoms within about 3 Å of the defect, to 0.05 Å. Modes that it makes degenerate are given as one, at their mean, since the cell's shape and its k-points can split them, and can lower the point group too. Wavenumbers are harmonic unless they're called anharmonic, and are for each element's commonest isotope. Whether a mode shows in infrared absorption or Raman scattering isn't calculated. A light atom's force constants and own wavenumbers are with every other atom held, along its three principal axes, and aren't lines of a spectrum. Its quartiles are those of the wavenumbers among which its kinetic energy along that axis is shared once all atoms move. Inside the host's bands these are rough, since they rest mostly on the perfect crystal's force constants, and are no sharp lines. A small v is a vacancy.", "structure_in_r²SCAN": {"shape": "One Li lies between the sites, with 10 Si at 2.44 to 2.75 Å.", "point_group": "Td", "atoms_Å": {"Li#1": "0.000 0.000 0.000", "Si#2": "-1.410 1.406 -1.410", "Si#3": "1.405 -1.410 -1.410", "Si#4": "1.409 1.409 1.407", "Si#5": "-1.412 -1.412 1.408", "Si#6": "-0.003 -0.002 2.741", "Si#7": "2.742 -0.002 -0.002", "Si#8": "-0.002 2.742 -0.002", "Si#9": "-2.746 -0.003 -0.001", "Si#10": "-0.002 -0.002 -2.746", "Si#11": "-0.003 -2.746 -0.001"}, "largest_force_left_eV/Å": 0.007}, "electrons_in_r²SCAN": {"net_spin_μB": 0, "least_gap_within_one_spin_at_the_k_point_eV": 1.1, "energies_of_other_net_spins_above_it_unrelaxed_with_64_sites_and_one_k_point_eV": {"2 μB": 1.31}}, "top_of_the_host's_phonon_bands_in_r²SCAN": "519 cm⁻¹, from the force constants of a perfect cell of 216 sites.", "local_modes": "In r²SCAN none was found about Li#1, whose motion is shared among the host's own modes, or only weakly localised.", "light_atoms_in_r²SCAN": [{"atom": "Li#1", "neighbours_Å": {"Si#4": 2.44, "Si#3": 2.44, "Si#2": 2.44, "Si#5": 2.443, "Si#6": 2.741, "Si#7": 2.742, "Si#8": 2.742, "Si#10": 2.746, "Si#11": 2.746, "Si#9": 2.746}, "principal_axes": [{"axis": "0.66 -0.74 0.14", "force_constant_eV/Å²": 4.11, "own_wavenumber_cm⁻¹": 399, "quartiles_cm⁻¹": [320, 390, 430]}, {"axis": "0.30 0.42 0.85", "force_constant_eV/Å²": 4.11, "own_wavenumber_cm⁻¹": 399, "quartiles_cm⁻¹": [320, 390, 430]}, {"axis": "0.69 0.52 -0.50", "force_constant_eV/Å²": 4.06, "own_wavenumber_cm⁻¹": 397, "quartiles_cm⁻¹": [320, 390, 430]}]}], "own_wavenumber_of_Li#1_along_its_stiffest_axis": {"by_method_with_64_sites_and_one_k_point_cm⁻¹": {"r²SCAN": 401, "HSE06": 394, "PBEsol": 394, "RPBE": 402}, "methods'_range_as_%_of_their_mean": 1.9}, "bonds_by_method_with_64_sites_and_one_k_point_Å": {"mean from Li#1 to Si#4, Si#3, Si#2 and Si#5": {"r²SCAN": 2.439, "HSE06": 2.437, "PBEsol": 2.443, "RPBE": 2.441}}, "host_crystal": {"primitive_cell_Å": ["0.0000 2.7221 -2.7221", "-2.7221 -2.7221 0.0000", "0.0000 2.7221 2.7221"], "supercell_matrices": {"216 sites": [[-3, -6, -3], [-3, 0, 3], [-3, 0, -3]], "64 sites": [[-2, -4, -2], [-2, 0, 2], [-2, 0, -2]]}}, "run_times": ["r²SCAN relaxation, force constants and local modes, in VASP, in the main cell (217 atoms): 4,237 s on 32 vCPUs (AMD EPYC).", "r²SCAN relaxation and displacements, in VASP, in the small cell (65 atoms): 204 s on 16 vCPUs (AMD EPYC).", "HSE06 relaxation and displacements, in VASP, in the small cell (65 atoms): 789 s on 16 vCPUs (AMD EPYC).", "PBEsol relaxation and displacements, in VASP, in the small cell (65 atoms): 61 s on 16 vCPUs (AMD EPYC).", "RPBE relaxation and displacements, in VASP, in the small cell (65 atoms): 60 s on 16 vCPUs (AMD EPYC).", "r²SCAN single point at another spin, in VASP, in the small cell (65 atoms): 71 s on 16 vCPUs (Intel Xeon)."]}